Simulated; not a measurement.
{"series": "The (111) films of Cu (fcc), with Cl on the upper face", "what_changes": "the thickness", "about": "These values are gathered from the members' own records, and the series may have further members that aren't given here. A pair of members is compared in the methods that have both. The methods disagree on it if two put it in opposite orders, each by more than any stated margin, and it's otherwise too close to tell if one is within that margin. Signs are counted likewise. A percentage is null where the mean size is within the margin. Agreement between methods doesn't show that they're right.", "quantities": [{"quantity": "the ballistic conductance per area along [10-1], in 1/(fΩ m²)", "methods_and_checks": ["Plane-wave DFT in VASP, for perfect, free-standing cuts through the crystal, relaxed in r²SCAN, and scaled to each other method's lattice. The cover has one atom in every 2 repeats of the bare film, or 9.0 per nm². It's perfectly ordered, so it changes the bands but scatters nothing. Its atoms lie 2.5 Å apart, in rows that are 4.4 Å apart and run at 60° to [10-1] and 30° to [1-21]. Sizes are nominal. The ballistic conductance counts the open channels at 300 K, and isn't a resistivity. It hasn't been checked against measurements."], "members": [{"member": "0.62 nm, of Cu6Cl", "note": "Cl atoms this close in their rows probably repel one another, so they bind more weakly than in a sparser cover, and their overlap may be much of the change in conductance.", "r²SCAN": 0.863, "PBEsol": 0.885, "RPBE": 0.877}, {"member": "1.24 nm, of Cu12Cl", "note": "Cl atoms this close in their rows probably repel one another, so they bind more weakly than in a sparser cover, and their overlap may be much of the change in conductance.", "r²SCAN": 1.02, "PBEsol": 1.02, "RPBE": 0.94}], "agreement": {"margin": 0.04, "all methods": {"on_each_member's_sign": {"agree": 2, "disagree": 0}, "on_each_pair's_order": {"agree": 1, "disagree": 0}}, "PBEsol against r²SCAN": {"on_each_member's_sign": {"agree": 2, "disagree": 0}, "on_each_pair's_order": {"agree": 1, "disagree": 0}, "mean_difference": 0.011, "mean_absolute_difference_as_percent_of_the_mean_size": 1.2, "mean_absolute_difference_in_changes_between_members_as_percent_of_their_mean_size": 14.0}, "RPBE against r²SCAN": {"on_each_member's_sign": {"agree": 2, "disagree": 0}, "on_each_pair's_order": {"agree": 1, "disagree": 0}, "mean_difference": -0.033, "mean_absolute_difference_as_percent_of_the_mean_size": 5.0, "mean_absolute_difference_in_changes_between_members_as_percent_of_their_mean_size": 59.9}}}, {"quantity": "the ballistic conductance per area along [1-21], in 1/(fΩ m²)", "methods_and_checks": ["Plane-wave DFT in VASP, for perfect, free-standing cuts through the crystal, relaxed in r²SCAN, and scaled to each other method's lattice. The cover has one atom in every 2 repeats of the bare film, or 9.0 per nm². It's perfectly ordered, so it changes the bands but scatters nothing. Its atoms lie 2.5 Å apart, in rows that are 4.4 Å apart and run at 60° to [10-1] and 30° to [1-21]. Sizes are nominal. The ballistic conductance counts the open channels at 300 K, and isn't a resistivity. It hasn't been checked against measurements."], "members": [{"member": "0.62 nm, of Cu6Cl", "note": "Cl atoms this close in their rows probably repel one another, so they bind more weakly than in a sparser cover, and their overlap may be much of the change in conductance.", "r²SCAN": 1.06, "PBEsol": 1.09, "RPBE": 1.07}, {"member": "1.24 nm, of Cu12Cl", "note": "Cl atoms this close in their rows probably repel one another, so they bind more weakly than in a sparser cover, and their overlap may be much of the change in conductance.", "r²SCAN": 1.1, "PBEsol": 1.11, "RPBE": 1.05}], "agreement": {"margin": 0.03, "all methods": {"on_each_member's_sign": {"agree": 2, "disagree": 0}, "on_each_pair's_order": {"agree": 0, "disagree": 0, "too_close_to_tell": 1}}, "PBEsol against r²SCAN": {"on_each_member's_sign": {"agree": 2, "disagree": 0}, "on_each_pair's_order": {"agree": 0, "disagree": 0, "too_close_to_tell": 1}, "mean_difference": 0.02, "mean_absolute_difference_as_percent_of_the_mean_size": 1.9, "mean_absolute_difference_in_changes_between_members_as_percent_of_their_mean_size": 50.0}, "RPBE against r²SCAN": {"on_each_member's_sign": {"agree": 2, "disagree": 0}, "on_each_pair's_order": {"agree": 0, "disagree": 0, "too_close_to_tell": 1}, "mean_difference": -0.02, "mean_absolute_difference_as_percent_of_the_mean_size": 2.8, "mean_absolute_difference_in_changes_between_members_as_percent_of_their_mean_size": 150.0}}}, {"quantity": "the adsorption energy over half a molecule, in eV", "methods_and_checks": ["Plane-wave DFT in VASP, for perfect, free-standing cuts through the crystal, relaxed in r²SCAN, and scaled to each other method's lattice. The cover has one atom in every 2 repeats of the bare film, or 9.0 per nm². It's perfectly ordered, so it changes the bands but scatters nothing. Its atoms lie 2.5 Å apart, in rows that are 4.4 Å apart and run at 60° to [10-1] and 30° to [1-21]. Sizes are nominal. The ballistic conductance counts the open channels at 300 K, and isn't a resistivity. It hasn't been checked against measurements."], "members": [{"member": "0.62 nm, of Cu6Cl", "note": "Cl atoms this close in their rows probably repel one another, so they bind more weakly than in a sparser cover, and their overlap may be much of the change in conductance.", "r²SCAN": -0.94, "PBEsol": -0.96, "RPBE": -0.56}, {"member": "1.24 nm, of Cu12Cl", "note": "Cl atoms this close in their rows probably repel one another, so they bind more weakly than in a sparser cover, and their overlap may be much of the change in conductance.", "r²SCAN": -0.94, "PBEsol": -0.96, "RPBE": -0.57}], "agreement": {"margin": 0.03, "all methods": {"on_each_member's_sign": {"agree": 2, "disagree": 0}, "on_each_pair's_order": {"agree": 0, "disagree": 0, "too_close_to_tell": 1}}, "PBEsol against r²SCAN": {"on_each_member's_sign": {"agree": 2, "disagree": 0}, "on_each_pair's_order": {"agree": 0, "disagree": 0, "too_close_to_tell": 1}, "mean_difference": -0.02, "mean_absolute_difference_as_percent_of_the_mean_size": 2.1, "mean_absolute_difference_in_changes_between_members_as_percent_of_their_mean_size": null}, "RPBE against r²SCAN": {"on_each_member's_sign": {"agree": 2, "disagree": 0}, "on_each_pair's_order": {"agree": 0, "disagree": 0, "too_close_to_tell": 1}, "mean_difference": 0.375, "mean_absolute_difference_as_percent_of_the_mean_size": 39.9, "mean_absolute_difference_in_changes_between_members_as_percent_of_their_mean_size": null}}}]}